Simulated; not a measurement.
{"series": "Core-level shifts of the host's atoms around a guest on a site of Y in bixbyite Y₂O₃", "what_changes": "the guest and the charge, and with them at times the shape or the kind of site", "about": "These values are gathered from the members' own records, and the series may have further members that aren't given here. A pair of members is compared in the methods that have both. The methods disagree on it if two put it in opposite orders, each by more than any stated margin, and it's otherwise too close to tell if one is within that margin. Signs are counted likewise. A percentage is null where the mean size is within the margin. Agreement between methods doesn't show that they're right.", "quantities": [{"quantity": "the O 1s shift of any O that is bonded to H, or else of the defect's own O, or else of the one whose bonds it changes most, or if our count of bonds finds none, of the one within 5.5 Å that has the largest initial-state shift, against its own site in the perfect crystal (or, if it's on none, the mean of the sites), in eV", "methods_and_checks": ["Each is a ΔSCF shift in VASP, with a whole core hole, on r²SCAN's structure in a cell of 160 sites, and is positive for a higher binding energy. A small v is a vacancy. This method missed its lab check: r²SCAN's shifts of hosts' atoms were a mean 56% off those measured for the same bonds at surfaces, at interfaces and in films, mostly too large at charged defects and too small at neutral ones, and its shifts of guests were 89% off. That of Si–H in silicon had the wrong sign, and no metal's line was checked."], "members": [{"member": "Al_Y(0)", "note": "The O is on or near a site of its own, 1.8 Å from the nearest part of the defect, and has 1 Al at 1.85 Å and 3 Y at 2.36 to 2.40 Å. The site of Y that holds Al is of kind 2 of 2, which has 6 O at 2.25 to 2.33 Å in the perfect crystal. Another O shifts the other way, by -0.51 eV in r²SCAN.", "r²SCAN": 0.35, "HSE06": 0.35, "PBEsol": 0.31}, {"member": "Bi_Y(+2)", "note": "The O is on or near a site of its own, 2.1 Å from the nearest part of the defect, and has 1 Bi at 2.14 Å and 3 Y at 2.32 to 2.42 Å. The site of Y that holds Bi is of kind 1 of 2, which has 6 O at 2.28 Å in the perfect crystal.", "r²SCAN": 1.17, "HSE06": 1.25, "PBEsol": 1.08}, {"member": "Bi_Y(-2)", "note": "The O is on or near a site of its own, 2.5 Å from the nearest part of the defect, and has 3 Y at 2.15 to 2.26 Å and 1 Bi at 2.46 Å. The site of Y that holds Bi is of kind 2 of 2, which has 6 O at 2.25 to 2.33 Å in the perfect crystal.", "r²SCAN": -1.02, "HSE06": -1.04, "PBEsol": -0.94}, {"member": "Bi_Y(0)", "note": "The O is on or near a site of its own, 2.4 Å from the nearest part of the defect, and has 3 Y at 2.24 to 2.34 Å and 1 Bi at 2.37 Å. The site of Y that holds Bi is of kind 1 of 2, which has 6 O at 2.28 Å in the perfect crystal.", "r²SCAN": -0.06, "HSE06": -0.06, "PBEsol": -0.04}, {"member": "Ca_Y(-1)", "note": "The O is on or near a site of its own, 2.4 Å from the nearest part of the defect, and has 3 Y at 2.21 to 2.30 Å and 1 Ca at 2.37 Å. The site of Y that holds Ca is of kind 1 of 2, which has 6 O at 2.28 Å in the perfect crystal.", "r²SCAN": -0.55, "HSE06": -0.57, "PBEsol": -0.53}, {"member": "Cu_Y(-2)", "note": "The O is on or near a site of its own, 1.9 Å from the nearest part of the defect, and has 1 Cu at 1.90 Å and 3 Y at 2.24 to 2.33 Å. The empty site of Y is of kind 2 of 2, which has 6 O at 2.25 to 2.33 Å in the perfect crystal.", "r²SCAN": -0.38, "HSE06": -0.45, "PBEsol": -0.32}, {"member": "Ge_Y(+1)", "note": "The O is on or near a site of its own, 1.8 Å from the nearest part of the defect, and has 1 Ge at 1.82 Å and 3 Y at 2.50 to 2.55 Å. The site of Y that holds Ge is of kind 2 of 2, which has 6 O at 2.25 to 2.33 Å in the perfect crystal.", "r²SCAN": 1.22, "HSE06": 1.26, "PBEsol": 1.12}, {"member": "Ge_Y(-1)", "note": "The O is on or near a site of its own, 2.0 Å from the nearest part of the defect, and has 1 Ge at 2.01 Å and 3 Y at 2.26 to 2.33 Å. The site of Y that holds Ge is of kind 1 of 2, which has 6 O at 2.28 Å in the perfect crystal. Another O shifts the other way, by -1.05 eV in r²SCAN.", "r²SCAN": 0.09, "HSE06": 0.09, "PBEsol": 0.07}, {"member": "Hf_Y(+1)", "note": "The O is on or near a site of its own, 2.1 Å from the nearest part of the defect, and has 1 Hf at 2.09 Å and 3 Y at 2.32 to 2.39 Å. The site of Y that holds Hf is of kind 2 of 2, which has 6 O at 2.25 to 2.33 Å in the perfect crystal.", "r²SCAN": 0.62, "HSE06": 0.64, "PBEsol": 0.58}, {"member": "Hf_Y(-1)", "note": "The O is on or near a site of its own, 2.8 Å from the nearest part of the defect, and has 3 Y at 2.19 to 2.27 Å and 1 Hf at 2.76 Å. The site of Y that holds Hf is of kind 2 of 2, which has 6 O at 2.25 to 2.33 Å in the perfect crystal.", "r²SCAN": -0.79, "HSE06": -0.82, "PBEsol": -0.76}, {"member": "Ni_Y(+1)", "note": "The O is on or near a site of its own, 2.0 Å from the nearest part of the defect, and has 1 Ni at 1.99 Å and 3 Y at 2.33 to 2.36 Å. The site of Y that holds Ni is of kind 1 of 2, which has 6 O at 2.28 Å in the perfect crystal.", "r²SCAN": 0.19, "HSE06": 0.23, "PBEsol": 0.19}, {"member": "Sb_Y(+2)", "note": "The O is on or near a site of its own, 2.0 Å from the nearest part of the defect, and has 1 Sb at 2.03 Å and 3 Y at 2.35 to 2.43 Å. The site of Y that holds Sb is of kind 1 of 2, which has 6 O at 2.28 Å in the perfect crystal.", "r²SCAN": 1.3, "HSE06": 1.35, "PBEsol": 1.22}, {"member": "Sb_Y(-2)", "note": "The O is on or near a site of its own, 2.1 Å from the nearest part of the defect, and has 1 Sb at 2.11 Å and 3 Y at 2.20 to 2.32 Å. The site of Y that holds Sb is of kind 2 of 2, which has 6 O at 2.25 to 2.33 Å in the perfect crystal.", "r²SCAN": -0.31, "HSE06": -0.32, "PBEsol": -0.28}, {"member": "Sb_Y(0)", "note": "The O is on or near a site of its own, 2.1 Å from the nearest part of the defect, and has 1 Sb at 2.14 Å and 3 Y at 2.32 to 2.42 Å. The site of Y that holds Sb is of kind 1 of 2, which has 6 O at 2.28 Å in the perfect crystal. Another O shifts the other way, by -0.42 eV in r²SCAN.", "r²SCAN": 0.36, "HSE06": 0.37, "PBEsol": 0.32}, {"member": "Sc_Y(0)", "note": "The O is on or near a site of its own, 2.2 Å from the nearest part of the defect, and has 1 Sc at 2.18 Å and 3 Y at 2.26 to 2.33 Å. The site of Y that holds Sc is of kind 1 of 2, which has 6 O at 2.28 Å in the perfect crystal.", "r²SCAN": -0.06, "HSE06": -0.06, "PBEsol": -0.06}, {"member": "Si_Y(+1)", "note": "The O is on or near a site of its own, 1.7 Å from the nearest part of the defect, and has 1 Si at 1.69 Å and 3 Y at 2.44 to 2.50 Å. The site of Y that holds Si is of kind 2 of 2, which has 6 O at 2.25 to 2.33 Å in the perfect crystal.", "r²SCAN": 1.43, "HSE06": 1.45, "PBEsol": 1.31}, {"member": "Si_Y(-1)", "note": "The O is on or near a site of its own, 1.7 Å from the nearest part of the defect, and has 1 Si at 1.70 Å and 3 Y at 2.40 to 2.47 Å. The empty site of Y is of kind 2 of 2, which has 6 O at 2.25 to 2.33 Å in the perfect crystal. Another O's initial-state shift in r²SCAN is the other way, -1.07 eV against this one's +0.56.", "r²SCAN": 0.72, "HSE06": 0.71, "PBEsol": 0.66}, {"member": "Sn_Y(+1)", "note": "The O is on or near a site of its own, 2.1 Å from the nearest part of the defect, and has 1 Sn at 2.12 Å and 3 Y at 2.30 to 2.38 Å. The site of Y that holds Sn is of kind 1 of 2, which has 6 O at 2.28 Å in the perfect crystal.", "r²SCAN": 0.6, "HSE06": 0.62, "PBEsol": 0.55}, {"member": "Sn_Y(-1)", "note": "The O is on or near a site of its own, 2.5 Å from the nearest part of the defect, and has 3 Y at 2.17 to 2.27 Å and 1 Sn at 2.55 Å. The site of Y that holds Sn is of kind 1 of 2, which has 6 O at 2.28 Å in the perfect crystal.", "r²SCAN": -0.78, "HSE06": -0.8, "PBEsol": -0.7}, {"member": "Ti_Y(+1)", "note": "The O is on or near a site of its own, 2.0 Å from the nearest part of the defect, and has 1 Ti at 2.03 Å and 3 Y at 2.32 to 2.37 Å. The site of Y that holds Ti is of kind 1 of 2, which has 6 O at 2.28 Å in the perfect crystal.", "r²SCAN": 0.38, "HSE06": 0.42, "PBEsol": 0.35}, {"member": "V_Y(+2)", "note": "The O is on or near a site of its own, 1.8 Å from the nearest part of the defect, and has 1 V at 1.77 Å and 3 Y at 2.49 to 2.55 Å. The site of Y that holds V is of kind 2 of 2, which has 6 O at 2.25 to 2.33 Å in the perfect crystal.", "r²SCAN": 1.67, "HSE06": 1.78, "PBEsol": 1.54}, {"member": "Zn_Y(-1)", "note": "The O is on or near a site of its own, 2.3 Å from the nearest part of the defect, and has 3 Y at 2.22 to 2.29 Å and 1 Zn at 2.27 Å. The site of Y that holds Zn is of kind 1 of 2, which has 6 O at 2.28 Å in the perfect crystal.", "r²SCAN": -0.63, "HSE06": -0.66, "PBEsol": -0.61}, {"member": "Zr_Y(+1)", "note": "The O is on or near a site of its own, 2.1 Å from the nearest part of the defect, and has 1 Zr at 2.11 Å and 3 Y at 2.32 to 2.39 Å. The site of Y that holds Zr is of kind 2 of 2, which has 6 O at 2.25 to 2.33 Å in the perfect crystal.", "r²SCAN": 0.6, "HSE06": 0.63, "PBEsol": 0.57}, {"member": "Zr_Y(-1)", "note": "The O is on or near a site of its own, 2.7 Å from the nearest part of the defect, and has 3 Y at 2.19 to 2.28 Å and 1 Zr at 2.74 Å. The site of Y that holds Zr is of kind 2 of 2, which has 6 O at 2.25 to 2.33 Å in the perfect crystal.", "r²SCAN": -0.77, "HSE06": -0.8, "PBEsol": -0.74}], "agreement": {"margin": 0.1, "all methods": {"on_each_member's_sign": {"agree": 21, "disagree": 0, "too_close_to_tell": 3}, "on_each_pair's_order": {"agree": 255, "disagree": 0, "too_close_to_tell": 21}}, "HSE06 against r²SCAN": {"on_each_member's_sign": {"agree": 21, "disagree": 0, "too_close_to_tell": 3}, "on_each_pair's_order": {"agree": 256, "disagree": 0, "too_close_to_tell": 20}, "mean_difference": 0.00917, "mean_absolute_difference_as_percent_of_the_mean_size": 4.4, "mean_absolute_difference_in_changes_between_members_as_percent_of_their_mean_size": 4.8}, "PBEsol against r²SCAN": {"on_each_member's_sign": {"agree": 21, "disagree": 0, "too_close_to_tell": 3}, "on_each_pair's_order": {"agree": 257, "disagree": 0, "too_close_to_tell": 19}, "mean_difference": -0.0192, "mean_absolute_difference_as_percent_of_the_mean_size": 7.5, "mean_absolute_difference_in_changes_between_members_as_percent_of_their_mean_size": 7.5}}}, {"quantity": "the Y 3d shift of the defect's own Y, or else of the one whose bonds it changes most, or if our count of bonds finds none, of the one within 5.5 Å that has the largest initial-state shift, against its own site in the perfect crystal (or, if it's on none, the mean of the sites), in eV", "methods_and_checks": ["Each is a ΔSCF shift in VASP, with a whole core hole, on r²SCAN's structure in a cell of 160 sites, and is positive for a higher binding energy. A small v is a vacancy. This method missed its lab check: r²SCAN's shifts of hosts' atoms were a mean 56% off those measured for the same bonds at surfaces, at interfaces and in films, mostly too large at charged defects and too small at neutral ones, and its shifts of guests were 89% off. That of Si–H in silicon had the wrong sign, and no metal's line was checked."], "members": [{"member": "Al_Y(0)", "note": "The Y is on or near a site of its own, 3.9 Å from the nearest part of the defect, and has 6 O at 2.22 to 2.45 Å. It was chosen for its initial-state shift. The site of Y that holds Al is of kind 2 of 2, which has 6 O at 2.25 to 2.33 Å in the perfect crystal. Another Y's initial-state shift in r²SCAN is the other way, -0.15 eV against this one's +0.32.", "r²SCAN": 0.3, "HSE06": 0.31, "PBEsol": 0.27}, {"member": "Bi_Y(+2)", "note": "The Y is on or near a site of its own, 3.6 Å from the nearest part of the defect, and has 6 O at 2.21 to 2.42 Å. It was chosen for its initial-state shift. The site of Y that holds Bi is of kind 1 of 2, which has 6 O at 2.28 Å in the perfect crystal.", "r²SCAN": 0.68, "HSE06": 0.71, "PBEsol": 0.64}, {"member": "Bi_Y(0)", "note": "The Y is on or near a site of its own, 5.3 Å from the nearest part of the defect, and has 6 O at 2.28 to 2.29 Å. It was chosen for its initial-state shift. The site of Y that holds Bi is of kind 1 of 2, which has 6 O at 2.28 Å in the perfect crystal.", "r²SCAN": -0.03, "HSE06": -0.03, "PBEsol": -0.03}, {"member": "Ca_Y(-1)", "note": "The Y is on or near a site of its own, 3.5 Å from the nearest part of the defect, and has 6 O at 2.22 to 2.36 Å. It was chosen for its initial-state shift. The site of Y that holds Ca is of kind 1 of 2, which has 6 O at 2.28 Å in the perfect crystal.", "r²SCAN": -0.36, "HSE06": -0.37, "PBEsol": -0.35}, {"member": "Cu_Y(-2)", "note": "The Y is on or near a site of its own, 3.5 Å from the nearest part of the defect, and has 6 O at 2.15 to 2.36 Å. It was chosen for its initial-state shift. The empty site of Y is of kind 2 of 2, which has 6 O at 2.25 to 2.33 Å in the perfect crystal.", "r²SCAN": -0.88, "HSE06": -0.9, "PBEsol": -0.84}, {"member": "Ge_Y(+1)", "note": "The Y is on or near a site of its own, 4.0 Å from the nearest part of the defect, and has 6 O at 2.21 to 2.54 Å. It was chosen for its initial-state shift. The site of Y that holds Ge is of kind 2 of 2, which has 6 O at 2.25 to 2.33 Å in the perfect crystal.", "r²SCAN": 0.56, "HSE06": 0.59, "PBEsol": 0.53}, {"member": "Hf_Y(+1)", "note": "The Y is on or near a site of its own, 3.5 Å from the nearest part of the defect, and has 6 O at 2.26 to 2.37 Å. It was chosen for its initial-state shift. The site of Y that holds Hf is of kind 2 of 2, which has 6 O at 2.25 to 2.33 Å in the perfect crystal.", "r²SCAN": 0.37, "HSE06": 0.38, "PBEsol": 0.35}, {"member": "Hf_Y(-1)", "note": "The Y is on or near a site of its own, 3.5 Å from the nearest part of the defect, and has 6 O at 2.24 to 2.46 Å. It was chosen for its initial-state shift. The site of Y that holds Hf is of kind 2 of 2, which has 6 O at 2.25 to 2.33 Å in the perfect crystal.", "r²SCAN": -1.01, "HSE06": -1.08, "PBEsol": -0.91}, {"member": "Ni_Y(+1)", "note": "The Y is on or near a site of its own, 4.0 Å from the nearest part of the defect, and has 6 O at 2.22 to 2.33 Å. It was chosen for its initial-state shift. The site of Y that holds Ni is of kind 1 of 2, which has 6 O at 2.28 Å in the perfect crystal.", "r²SCAN": 0.29, "HSE06": 0.31, "PBEsol": 0.28}, {"member": "Sb_Y(+2)", "note": "The Y is on or near a site of its own, 3.5 Å from the nearest part of the defect, and has 6 O at 2.21 to 2.43 Å. It was chosen for its initial-state shift. The site of Y that holds Sb is of kind 1 of 2, which has 6 O at 2.28 Å in the perfect crystal.", "r²SCAN": 0.72, "HSE06": 0.75, "PBEsol": 0.69}, {"member": "Sc_Y(0)", "note": "The Y is on or near a site of its own, 4.0 Å from the nearest part of the defect, and has 6 O at 2.24 to 2.34 Å. It was chosen for its initial-state shift. The site of Y that holds Sc is of kind 1 of 2, which has 6 O at 2.28 Å in the perfect crystal.", "r²SCAN": 0.01, "HSE06": 0.01, "PBEsol": 0.01}, {"member": "Si_Y(+1)", "note": "The Y is on or near a site of its own, 4.0 Å from the nearest part of the defect, and has 6 O at 2.20 to 2.68 Å. It was chosen for its initial-state shift. The site of Y that holds Si is of kind 2 of 2, which has 6 O at 2.25 to 2.33 Å in the perfect crystal.", "r²SCAN": 0.63, "HSE06": 0.65, "PBEsol": 0.59}, {"member": "Si_Y(-1)", "note": "The Y is on or near a site of its own, 2.9 Å from the nearest part of the defect, and has 6 O at 2.25 to 2.47 Å and 1 Si at 2.90 Å. The empty site of Y is of kind 2 of 2, which has 6 O at 2.25 to 2.33 Å in the perfect crystal.", "r²SCAN": -0.54, "HSE06": -0.54, "PBEsol": -0.54}, {"member": "Sn_Y(+1)", "note": "The Y is on or near a site of its own, 3.5 Å from the nearest part of the defect, and has 6 O at 2.24 to 2.38 Å. It was chosen for its initial-state shift. The site of Y that holds Sn is of kind 1 of 2, which has 6 O at 2.28 Å in the perfect crystal.", "r²SCAN": 0.37, "HSE06": 0.39, "PBEsol": 0.35}, {"member": "Sn_Y(-1)", "note": "The Y is on or near a site of its own, 3.6 Å from the nearest part of the defect, and has 6 O at 2.17 to 2.39 Å. It was chosen for its initial-state shift. The site of Y that holds Sn is of kind 1 of 2, which has 6 O at 2.28 Å in the perfect crystal.", "r²SCAN": -0.48, "HSE06": -0.48, "PBEsol": -0.46}, {"member": "Ti_Y(+1)", "note": "The Y is on or near a site of its own, 3.5 Å from the nearest part of the defect, and has 6 O at 2.24 to 2.37 Å. It was chosen for its initial-state shift. The site of Y that holds Ti is of kind 1 of 2, which has 6 O at 2.28 Å in the perfect crystal.", "r²SCAN": 0.37, "HSE06": 0.39, "PBEsol": 0.35}, {"member": "V_Y(+2)", "note": "The Y is on or near a site of its own, 4.0 Å from the nearest part of the defect, and has 6 O at 2.21 to 2.54 Å. It was chosen for its initial-state shift. The site of Y that holds V is of kind 2 of 2, which has 6 O at 2.25 to 2.33 Å in the perfect crystal.", "r²SCAN": 0.72, "HSE06": 0.75, "PBEsol": 0.69}, {"member": "Zn_Y(-1)", "note": "The Y is on or near a site of its own, 3.4 Å from the nearest part of the defect, and has 6 O at 2.23 to 2.34 Å. It was chosen for its initial-state shift. The site of Y that holds Zn is of kind 1 of 2, which has 6 O at 2.28 Å in the perfect crystal.", "r²SCAN": -0.37, "HSE06": -0.38, "PBEsol": -0.35}, {"member": "Zr_Y(+1)", "note": "The Y is on or near a site of its own, 3.5 Å from the nearest part of the defect, and has 6 O at 2.25 to 2.37 Å. It was chosen for its initial-state shift. The site of Y that holds Zr is of kind 2 of 2, which has 6 O at 2.25 to 2.33 Å in the perfect crystal.", "r²SCAN": 0.36, "HSE06": 0.37, "PBEsol": 0.34}, {"member": "Zr_Y(-1)", "note": "The Y is on or near a site of its own, 3.5 Å from the nearest part of the defect, and has 6 O at 2.24 to 2.45 Å. It was chosen for its initial-state shift. The site of Y that holds Zr is of kind 2 of 2, which has 6 O at 2.25 to 2.33 Å in the perfect crystal.", "r²SCAN": -1.0, "HSE06": -1.07, "PBEsol": -0.91}], "agreement": {"margin": 0.1, "all methods": {"on_each_member's_sign": {"agree": 18, "disagree": 0, "too_close_to_tell": 2}, "on_each_pair's_order": {"agree": 161, "disagree": 0, "too_close_to_tell": 29}}, "HSE06 against r²SCAN": {"on_each_member's_sign": {"agree": 18, "disagree": 0, "too_close_to_tell": 2}, "on_each_pair's_order": {"agree": 163, "disagree": 0, "too_close_to_tell": 27}, "mean_difference": 0.0025, "mean_absolute_difference_as_percent_of_the_mean_size": 4.1, "mean_absolute_difference_in_changes_between_members_as_percent_of_their_mean_size": 4.4}, "PBEsol against r²SCAN": {"on_each_member's_sign": {"agree": 18, "disagree": 0, "too_close_to_tell": 2}, "on_each_pair's_order": {"agree": 162, "disagree": 0, "too_close_to_tell": 28}, "mean_difference": -0.0005, "mean_absolute_difference_as_percent_of_the_mean_size": 5.7, "mean_absolute_difference_in_changes_between_members_as_percent_of_their_mean_size": 6.1}}}]}